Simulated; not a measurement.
{"title": "Electromigration barriers: the Al antisite with a vacancy in AuAl2", "crystal": {"formula": "AuAl2", "structure": "fluorite", "space group": "Fm-3m (225)", "r²SCAN conventional cell's edges in Å, and its angles": [6.012, 6.012, 6.012, 90.0, 90.0, 90.0]}, "method": "Plane-wave PAW DFT in our DFT code, in a periodic cell of 96 sites, at the perfect crystal's lattice at 0 K, with no spin–orbit coupling or zero-point energy. The learned potential PET-MAD proposed the starting structures, and gives none of the values. Structures and vibrations are r²SCAN's, without spin, with 0.25 eV of Gaussian smearing and k-points about 0.26 Å⁻¹ apart. Energies are single points on an interpolated mesh that is three times as fine, extrapolated from 0.15 eV of smearing to none, each with a search for lower electronic and magnetic states at 0.37 Å⁻¹. PBEsol and RPBE take those structures, scaled to their own volumes of the crystal. The smooth cutoff's middle is 420 eV in r²SCAN and 360 eV in the others. Each energy is corrected to zero pressure, by r²SCAN's stress and bulk modulus. The vibrations of form 2 were run separately, in 3 minutes on an H100, and aren't among its listed runs.", "lab_check": "This method missed its lab check. The main method differed from the measured values of 12 energies of vacancies' formation and migration by 12% on average; 5 elements' activation energies of self-diffusion by 3% on average; 5 elements' diffusion coefficients at high temperatures by a factor of 6.9 on average (all too low); 7 tracers' activation energies in compounds by 27% on average (5 too high); and 4 tracers' diffusion coefficients in compounds by a factor of 110 on average (all too low). Those are in Al, Co, Cu, Mo, MoSi2, Ni2Si, Ni3Al, NiAl, TiAl and W, and we found no firm value for Ru, Rh or Ir. Only the compounds' tracers were outside our limits. Compounds were taken as exactly stoichiometric, though a slight excess of one element can move their energies by more than these misses.", "our_tests": "In r²SCAN, in five or six crystals of high symmetry, cells of over twice the size moved 24 single defects' formation energies by 2% on average (0.13 eV at most), and 10 vacancies' barriers by 2% (0.08 eV). One of those cells' 9 searches for an interstitial missed its lowest form, by 0.2 eV. Denser k-points moved such energies by under 1% on average, and prefactors by up to threefold. A second search, on another potential, repeated 20 of 20 defects' barriers, and VASP's single points differed on 13 by under 1% on average (0.04 eV at most). A search can still miss a lower form or route. ", "about": "As this defect travels it carries 1 Al atom with it and 2 Au atoms the other way. A migration barrier is the highest saddle of the lowest route found on which the defect advances without end, over the lowest form that has the same atoms, which needn't lie on that route. How much it carries depends on its number too, so the activation energy adds its formation energy, with atoms taken from or given to the bulk. That is an effective energy at 300 °C, with the chemical potentials that the bulk's single defects set at the exact composition. Rates are from classical harmonic transition-state theory, with the forms in equilibrium with each other, and are poor for barriers under about 0.15 eV. All methods use r²SCAN's vibrations of all the free atoms, in which any mode under 1.0 THz counts as that, but for a saddle's unstable one. Diffusion is that of a walk on the listed hops. A hop with no prefactor of its own takes that of r²SCAN's limiting one, and a form with no vibrations of its own takes the entropy of r²SCAN's lowest. The walk's count of parallel paths can be threefold off. The temperatures stand for a working chip, an accelerated test and the hottest step in making its wiring, at zero pressure. The current's force isn't calculated here. Lengths are in Å, volumes in Å³, charges in e and moments in μB. Bader charges are rough, and are left out where the program found their basins unstable.", "search": {"about": "The potential tried hops of near atoms of either element into an empty site, and of two in a chain where one alone fell back. The defect had to stay within about 5 Å across, with at most three further misplaced atoms or empty sites. It sought no saddle over 7 eV. r²SCAN screened the likely hops by single points, and refined the lowest routes by climbing-image elastic bands.", "on the potential": {"forms": 30, "elastic bands": 74}, "in r²SCAN": {"single points": 22, "relaxations": 4, "elastic bands": 3}}, "effective formation energy of its lowest form, eV": {"r²SCAN": 3.58, "PBEsol": 3.21, "RPBE": 2.94, "spread": "0.64 eV, or 20% of their mean size"}, "binding energy of form 1 against its parts far apart (Au vacancy and Al on Au's site), in eV, positive if bound": {"r²SCAN": 0.05, "PBEsol": 0.06, "RPBE": 0.06}, "supercell": [[0.0, 12.0242, 0.0], [0.0, 0.0, 12.0242], [12.0242, 0.0, 0.0]], "perfect crystal, in r²SCAN": {"Al": {"mean Bader charge": 1.91, "mean Bader volume": 7.7}, "Au": {"mean Bader charge": -3.81, "mean Bader volume": 39.0}}, "forms, with energies over each method's lowest": [{"form": 1, "energy, eV": {"r²SCAN": 0.0, "PBEsol": 0.0, "RPBE": 0.0}, "in r²SCAN": {"parts": [{"part": "Au vacancy", "neighbours": {"Al": "2 at 2.37, 2 at 2.47, 4 at 2.51"}, "neighbours in the perfect cell": {"Al": "8 at 2.60"}, "neighbours' mean Bader charges": {"Al": 1.34}}, {"part": "Al on Au's site", "neighbours": {"Al": "4 at 2.66, 4 at 2.69"}, "Bader charge": -1.26, "Bader volume": 25.4}], "the parts' distances from each other, from an antisite's lattice site": [4.25], "structure": {"elements, in order": "Al65Au30", "positions": [[7.6698, 1.6575, 1.4141], [10.5204, 4.508, 4.5103], [10.4417, 4.4302, 1.4289], [1.5031, 7.5153, 4.5062], [10.5181, 1.5011, 4.5076], [1.4997, 4.5023, 7.5228], [1.4975, 1.5019, 1.51], [4.5208, 4.4999, 4.4935], [4.5052, 4.5216, 1.5016], [7.5225, 7.5058, 4.5055], [7.514, 7.5095, 1.5103], [10.5117, 10.5335, 4.4934], [10.5336, 10.5173, 1.5013], [1.4937, 1.5108, 4.5054], [4.5231, 1.5113, 4.5074], [7.5129, 4.5064, 7.516], [7.5127, 4.5063, 4.508], [10.5144, 7.5114, 7.5226], [10.5146, 7.5113, 4.5019], [1.4983, 10.5199, 7.5134], [7.5146, 1.5021, 7.5162], [10.4413, 4.4293, 10.5953], [10.5199, 4.508, 7.5142], [1.4963, 7.5088, 10.5253], [10.4913, 1.5639, 10.5858], [1.5008, 4.5112, 1.5051], [1.4956, 7.5084, 1.4988], [4.509, 10.5211, 4.5218], [4.4927, 10.5049, 1.5368], [7.5146, 1.5022, 4.5074], [1.4996, 4.5025, 4.5015], [4.5074, 7.5108, 7.5138], [4.5075, 7.5107, 4.5105], [7.5239, 10.5345, 7.5171], [7.5242, 10.5347, 4.507], [10.5184, 1.5011, 7.516], [1.4935, 1.5109, 7.5186], [4.5055, 4.5215, 10.5226], [4.5209, 4.4998, 7.5305], [7.5136, 7.5097, 10.5144], [7.5226, 7.5061, 7.5188], [10.5337, 10.5175, 10.5227], [10.512, 10.5332, 7.53], [1.4975, 1.5018, 10.5142], [4.4685, 1.5292, 10.4868], [7.576, 4.4786, 1.4391], [7.5762, 4.4785, 10.5858], [10.5226, 7.5132, 1.505], [10.5227, 7.5136, 10.519], [1.488, 10.5275, 1.5024], [1.4982, 10.5198, 4.5104], [4.5228, 1.5111, 7.5164], [1.5034, 7.5154, 7.5182], [4.4921, 10.5047, 10.4881], [4.5091, 10.5212, 7.5026], [7.6707, 1.6579, 10.6093], [1.5009, 4.511, 10.5189], [4.5156, 7.5001, 1.5021], [4.5155, 7.5001, 10.5227], [7.5412, 10.481, 1.5371], [7.5419, 10.4809, 10.4866], [10.4917, 1.5644, 1.4379], [1.4885, 10.5275, 10.5221], [4.4686, 1.5292, 1.5368], [6.0556, 0.043, -0.0004], [9.0135, 0.0296, 2.9661], [-0.011, 0.0175, -0.0004], [3.0014, 3.0064, -0.0001], [6.0301, 6.0002, 0.0002], [9.0179, 9.0136, 0.0002], [3.0035, -0.0007, 3.0139], [6.0411, 3.0009, 2.967], [9.0212, 5.9913, 2.9882], [6.0178, 0.0047, 6.0121], [9.0148, 3.0029, 6.0118], [9.0136, 0.0295, 9.057], [-0.023, 5.9897, -0.0005], [3.012, 9.0241, 0.0007], [-0.0207, 3.0094, 2.9881], [3.0049, 6.0107, 3.0053], [6.0114, 9.0157, 3.0139], [-0.0063, 0.0006, 6.0119], [3.012, 3.0071, 6.012], [6.0123, 6.0062, 6.0122], [9.0193, 9.0241, 6.012], [3.0036, -0.0006, 9.0102], [6.0412, 3.0007, 9.0569], [9.0211, 5.9917, 9.0365], [-0.002, 9.017, 3.0055], [-0.0007, 6.011, 6.0124], [3.0035, 9.0158, 6.0122], [-0.021, 3.0093, 9.0363], [3.0051, 6.0105, 9.0189], [6.0112, 9.0159, 9.0108], [-0.0018, 9.0173, 9.0186]]}}}, {"form": 2, "energy, eV": {"r²SCAN": 0.16, "PBEsol": 0.34, "RPBE": 0.1}, "in r²SCAN": {"parts": ["Al vacancy", "Al on Au's site", "Al on Au's site"], "the parts' distances from each other, from an antisite's lattice site": [2.6, 2.6, 4.25], "its vibrations' entropy over form 1's, with thermal expansion, in k": -1.0, "its share of these defects at 300 °C": 0.02}}, {"form": 3, "energy, eV": {"r²SCAN": 1.16, "PBEsol": 1.11, "RPBE": 0.91}, "in r²SCAN": {"parts": ["Au vacancy", "Al on Au's site", "Al on Au's site", "Au on Al's site"], "the parts' distances from each other, from an antisite's lattice site": [4.25, 4.25, 2.6, 4.25, 2.6, 2.6]}}, {"form": 4, "energy, eV": {"r²SCAN": 1.44, "PBEsol": 1.51, "RPBE": 1.12}, "in r²SCAN": {"parts": ["Al vacancy", "Al on Au's site", "Al on Au's site", "Al on Au's site", "Au on Al's site"], "the parts' distances from each other, from an antisite's lattice site": [4.98, 2.6, 2.6, 3.01, 4.25, 4.25, 2.6, 4.25, 2.6, 2.6]}}], "hops, with energies likewise": [{"hop": 1, "from form": 2, "to form": 1, "moves": ["Al goes 2.09 Å along about ⟨11-1⟩, from Au's site to Al's site"], "saddle, eV": {"r²SCAN": 0.32, "PBEsol": 0.34, "RPBE": 0.22}}, {"hop": 2, "from form": 3, "to form": 2, "moves": ["Au goes 2.21 Å along about ⟨1-11⟩, from Al's site to Au's site"], "saddle, eV": {"r²SCAN": 1.2, "PBEsol": 1.16, "RPBE": 0.95}}, {"hop": 3, "from form": 3, "to form": 4, "moves": ["Al goes 1.92 Å along about ⟨111⟩, from Al's site to Au's site"], "saddle, eV": {"r²SCAN": 1.49, "PBEsol": 1.46, "RPBE": 1.17}, "r²SCAN Vineyard prefactor from form 1, THz": 5.7}], "directions": {"in any direction": {"the hops in one period of r²SCAN's route, each in some orientation and sense": [3, 3, 2, 1, 1, 2, 3, 3, 2, 1, 1, 2], "limiting hop": {"r²SCAN": 3, "PBEsol": 3, "RPBE": 3}, "migration barrier, eV": {"r²SCAN": 1.49, "PBEsol": 1.46, "RPBE": 1.17, "spread": "0.33 eV, or 24% of their mean size"}, "activation energy, with its formation, eV": {"r²SCAN": 5.07, "PBEsol": 4.67, "RPBE": 4.11, "spread": "0.96 eV, or 21% of their mean size"}, "r²SCAN migration volume": 4.1, "rates": {"r²SCAN unstable mode, i THz": 2.3, "r²SCAN Vineyard prefactor from form 1, in the fixed cell, THz": 5.7, "prefactor with thermal expansion, as used, THz": 18.0, "log10 of the passages over one such saddle each way, per second, over the number of defects in the lowest form": {"100 °C": {"r²SCAN": -6.9, "PBEsol": -6.5, "RPBE": -2.5, "spread": 4.4}, "300 °C": {"r²SCAN": 0.1, "PBEsol": 0.4, "RPBE": 3.0, "spread": 2.9}, "400 °C": {"r²SCAN": 2.1, "PBEsol": 2.3, "RPBE": 4.5, "spread": 2.4}}}, "log10 of the defect's own diffusion coefficient at 300 °C, in cm²/s": {"r²SCAN": -15.7, "PBEsol": -15.4, "RPBE": -12.9}, "limiting saddle, in r²SCAN": {"moving atoms": [{"element": "Al", "off the straight line": 0.05, "neighbours": {"Au": "1 at 2.49", "Al": "2 at 2.59, 1 at 2.90, 1 at 2.91, 1 at 2.96, 1 at 3.18"}}], "structure": {"elements, in order": "Al65Au30", "positions": [[9.0409, 3.0158, -0.0014], [10.5133, 4.4978, 4.5056], [10.5556, 4.5546, 1.5233], [1.4969, 7.5107, 4.5182], [10.4624, 1.4304, 4.4664], [1.4964, 4.5148, 7.5154], [1.507, 1.508, 1.4972], [4.4694, 4.5324, 4.5456], [4.4845, 4.5315, 1.5016], [7.5228, 7.5093, 4.5043], [7.513, 7.5436, 1.5022], [10.4138, 10.5666, 4.3973], [10.6413, 10.4391, 1.4368], [1.4872, 1.5064, 4.507], [4.4888, 1.5118, 4.5355], [7.5156, 4.4868, 7.4949], [7.5056, 4.5196, 4.5248], [10.5308, 7.5083, 7.5137], [10.5235, 7.5103, 4.5103], [1.4973, 10.5254, 7.5127], [7.5115, 1.5083, 7.4926], [10.5616, 4.5333, 10.4865], [10.4999, 4.4853, 7.4837], [1.5094, 7.5162, 10.5116], [10.5658, 1.4846, 10.48], [1.5002, 4.4874, 1.5056], [1.506, 7.5153, 1.5044], [4.5029, 10.5404, 4.5099], [4.4552, 10.4789, 1.5516], [7.5396, 1.4229, 4.3391], [1.4765, 4.4852, 4.4869], [4.5031, 7.516, 7.5228], [4.5095, 7.5173, 4.5058], [7.515, 10.534, 7.5266], [7.4569, 10.4608, 4.6265], [10.5174, 1.5039, 7.4919], [1.491, 1.478, 7.5085], [4.5003, 4.5073, 10.5158], [4.5104, 4.4987, 7.5201], [7.5153, 7.5308, 10.5393], [7.5179, 7.5121, 7.5211], [10.5226, 10.5299, 10.512], [10.5234, 10.5207, 7.5177], [1.5153, 1.5083, 10.5167], [4.5522, 1.4514, 10.5744], [7.4641, 4.5132, 1.55], [7.4931, 4.5436, 10.4926], [10.5155, 7.515, 1.5098], [10.5185, 7.525, 10.5199], [1.5194, 10.5333, 1.5023], [1.5033, 10.5233, 4.5095], [4.5043, 1.5102, 7.5168], [1.4973, 7.5148, 7.5108], [4.5458, 10.5287, 10.5538], [4.5119, 10.5319, 7.5094], [7.4948, 1.4688, 10.5112], [1.5157, 4.4995, 10.5211], [4.5282, 7.5255, 1.5025], [4.5094, 7.508, 10.5174], [8.4379, 11.3805, 2.4199], [7.5586, 10.4717, 10.4729], [10.4057, 1.3243, 1.6076], [1.4963, 10.5291, 10.519], [4.5376, 1.5233, 1.5333], [6.2084, -0.1263, 0.2082], [7.6498, 1.533, 1.4976], [0.0021, 0.0235, 0.001], [3.0275, 2.991, -0.001], [6.0114, 6.0047, -0.0016], [9.0155, 9.0403, 0.0207], [2.9982, 0.0187, 3.0105], [5.9296, 3.0774, 3.0775], [9.0151, 6.006, 3.0048], [6.0151, 0.0259, 6.0089], [8.9988, 2.9588, 5.9535], [9.0208, 0.0169, 9.0088], [0.0081, 6.0224, -0.0064], [3.0001, 9.0192, -0.0106], [-0.058, 2.9569, 2.9822], [2.9957, 6.0205, 3.0068], [6.0339, 9.0442, 3.0068], [-0.0336, -0.0179, 5.979], [2.9799, 3.0045, 6.0234], [6.0086, 6.0246, 6.0199], [9.0355, 9.0146, 6.0268], [3.0223, -0.003, 9.0322], [6.0128, 2.991, 9.0377], [9.0199, 6.0099, 9.0146], [0.0154, 9.0155, 3.0227], [-0.0076, 5.9976, 6.0051], [3.0126, 9.0224, 6.008], [0.0033, 3.0034, 9.0006], [3.0044, 6.0082, 9.0151], [6.005, 9.02, 9.0085], [-0.0043, 9.0204, 9.0238]]}}}}, "for reference, copper's vacancy, calculated alike": {"migration barrier, eV": {"r²SCAN": 0.81, "PBEsol": 0.82, "RPBE": 0.69}, "activation energy, with its formation, eV": {"r²SCAN": 1.96, "PBEsol": 2.07, "RPBE": 1.68}}, "run_times": ["r²SCAN relaxation of the crystal, and its stresses in each functional, in our DFT code (3 atoms): 24 s on 16 vCPUs (AMD EPYC).", "r²SCAN relaxation in our DFT code, 5 runs (95 to 96 atoms): 7 to 8 s each on one H200.", "r²SCAN single point, with a search for lower electronic states, in our DFT code, 8 runs (95 to 96 atoms): 12 to 16 s each on one H200.", "PBEsol single point, with a search for lower electronic states, in our DFT code, 8 runs (95 to 96 atoms): 10 to 13 s each on one H200.", "RPBE single point, with a search for lower electronic states, in our DFT code, 8 runs (95 to 96 atoms): 10 to 13 s each on one H200.", "r²SCAN vibrations in our DFT code, 4 runs (95 to 96 atoms): 12 to 369 s each on one H200.", "search for forms and paths on a learned potential (95 atoms): 368 s on 16 vCPUs (AMD EPYC).", "r²SCAN single points on proposed structures in our DFT code, 4 runs (95 atoms): 9 to 11 s each on one H200.", "r²SCAN climbing-image elastic band in our DFT code, 3 runs (95 atoms): 13 to 14 s each on one H200."]}